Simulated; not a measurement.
{"film": "amorphous In–Ga–Zn oxide (In:Ga:Zn = 3:1:1)", "defect": "one F in place of an O", "series": "F atoms in place of O in amorphous In–Ga–Zn oxide (In:Ga:Zn = 3:1:1), from site to site", "method": "Plane-wave PAW DFT in our DFT code, at the one k-point (¼, ¼, ¼) and at the film's own fixed lattice. r²SCAN found the structures, with the middle of a smooth cutoff at 330 eV in the searches and then at 540 eV. HSE06, DD-PBE0 and HISS are single points at those structures, at 510 eV. DD-PBE0 has 1/ε∞ = 0.26 of exact exchange, by the film's calculated ε∞, and HISS is a double range-separated hybrid. An even number of electrons was relaxed without spin, and then tested for a lower magnetic state in r²SCAN, but not in the hybrids. \"HSE06, relaxed\" is no single point, but has each structure converged again in HSE06. At each charge DFT relaxed starting structures about the site. Where a first round of those gave a form of the wanted sort, with an even number of electrons, a learned potential proposed more. The lowest form of that sort was taken, which needn't be the lowest in the cell. Where hops were searched, it then settled, step by step, into any lower minimum that it reaches with its charge kept, either over less than 0.2 eV or, if that minimum is no hop away, by a way no higher than its lowest hop. The film wasn't annealed about it. At +1 it's the ion F⁻ at the chosen O's site, or within 2.5 Å of it. At −1, r²SCAN searched for a form that traps two further electrons on metals, of which one lies within 4.2 Å of that site or of the ion. Where there is none, or the level (+1/−1) lies over the conduction edge, it's a shallow donor as far as this search shows, and any such trap is at most metastable. Its starts had the ion at or beside its site, so that form and level are for an ion that has had no time to diffuse away. Parting into a neutral vacancy and a distant ion is often lower, and is estimated apart, where both were calculated. That adds the vacancy's formation energy to that of the added ion that is its cell's lowest in r²SCAN, with no interaction or barrier. Charge 0 wasn't searched, since all three traps of one electron that we tested gave it to the band in a larger cell. A hop moves the defect by over 1.5 Å, or changes which anions are bonded to each other. It keeps its charge all the way, and in r²SCAN has a barrier back of at least 0.15 eV. Ways on which the charge leaves for a band weren't aimed at, and don't count. A move of under 2.5 Å counts only if the ion both loses a metal and gains one. Changing places with an O was hardly searched. A hop may only cross the void that it's in, and leaving that can take several times as much, so the lowest doesn't show how mobile it is. Its hops were aimed at places between the film's atoms. Most leave its own site vacant, though an O may move in. Those by way of a second vacancy, which may be far lower, weren't searched. A hop's barrier is r²SCAN's highest saddle over the start, with no zero-point energy or correction for images. Where it has several, those within 0.1 eV of that one were tested too, and some lower ones, as where its prefactor is large. Its rate adds the waiting time over any of them that lengthens the wait by a quarter or more in some method. An untested one may still be the slowest. A rate is along that one way, and counts no time in any minimum but the start. A hop's end may fall further. A single hop may be undone, so these aren't the activation energies of diffusion. Climbing-image nudged elastic bands (NEBs) ran towards the likeliest neighbouring minima. A saddle was sought at each hump, and any that converged was relaxed down both sides, until saddles, or NEBs with no hump, joined the two ends, or a few rounds had run. The lowest hops found are given, with each sort of end in turn. Rates are from harmonic transition-state theory with quantum modes and no thermal expansion, times Skodje and Truhlar's tunnelling factor for a parabolic barrier. A prefactor is one saddle's rate divided by exp(−barrier/kT), so it includes the zero-point energy, which the barrier leaves out. Every method's rate has r²SCAN's prefactor, in which any other mode within 15 cm⁻¹ of zero counts as 15. The modes are the whole cell's, at the lower cutoff. Structures and charges are r²SCAN's. A way that was still unjoined after a few rounds of NEBs was dropped, unless those put it under every joined hop, in which case more were run. In, Ga and Zn count as bonded to O, F or N within 2.65, 2.35 and 2.5 Å, and to Cl within 0.35 more. Two anions are bonded within 2.1 Å, or 2.3 with Cl. A metal's count of O leaves out an added O₂. Its bond to O is broken or made if it passes that length by 0.15 Å on both sides.", "film's_making": "The film is modelled by 8 cubic, periodic and stoichiometric cells of 168 atoms, with no surface and no hydrogen of their own. A learned potential cooled each from a melt, at 10 K/ps from 1,900 to 700 K, at no pressure. r²SCAN relaxed the cells to zero pressure, though a cube keeps a shear stress of about 1 GPa, and aged them: it put a vacancy (neutral, and +2) or a proton at each O, or a hydride beside each metal atom, relaxed, undid that and relaxed again, and kept any form that was over 0.04 eV lower with no O–O or metal–metal bond. A wider search can still find lower ones. A sputtered or ALD film isn't made so, and its structure may differ.", "known_errors": "At 14 sites of seven such defects in two compositions, r²SCAN's search was repeated with about twice the starts and paths. Two, of F and Cl in an O's place, found lower starts and hadn't ended. Of the others' 14 lowest barriers, eight stayed within 0.05 eV, and six fell, by 3 to 23%, so a lower hop is often missed. Converged again in cells four times as large, in r²SCAN at the lower cutoff, 13 barriers moved by 0.06 eV (root mean square; 4% of their mean), and one of them by about 20%. Another, which moves 26 atoms, didn't converge there. At the same structures, 94 r²SCAN barriers, none of them O₂'s, differed in VASP by 0.05 eV (root mean square; 4% of their mean), and the oxide ion's by 9%. Against the RPA at the same structures, 131 barriers of F, Cl, N₂ and the oxide ion differed by 8% in r²SCAN, 4% in HSE06, 5% in DD-PBE0 and 14% in HISS (root mean squares, over their mean of 1.3 eV). These defects' prefactors weren't tested, and nor was the harmonic approximation.", "lab_check": "We know of no measured barrier or rate that is surely this defect's, so these values are unchecked.", "cell": {"atoms": "In42 Ga14 Zn14 O98", "side_Å": 13.07, "film's_density_g/cm³": 6.27}, "site": "cell 5, site 107 (In3Zn), an O that was chosen at random, apart from its cell's others", "charges": [{"charge": "+1", "start": {"it_is": "a fluoride ion", "its_anions": [{"atom": "F", "its_metals_(and_how_many_O_each_has)": "In at 2.18 Å (5 O), In at 2.26 Å (5 O), Zn at 2.36 Å (3 O), In at 2.63 Å (5 O)", "Bader_charge_e": -0.8}]}, "search": "18 relaxations at neighbouring places, 13 NEBs and 11 saddles, some of which may be the same", "hops": [{"hop": "F moves to another place", "its_move_Å": 2.25, "its_metals": {"kept": "InZn", "lost": "In2", "gained": "In"}, "from_its_site_at_the_start_and_the_end_Å": [0.0, 2.2], "an_O_ends_within_1_Å_of_where_it_was": true, "saddles_on_the_way": 2, "film's_change": {"furthest_move": "O by 2.29 Å", "move_over_0.5_Å": "1 O, 1 F and 1 In", "bonds_broken": "2 In–O", "bonds_made": "2 In–O"}, "saddle": {"its_unstable_mode_moves_most": "O", "its_anions": [{"atom": "F", "its_metals_(and_how_many_O_each_has)": "Zn at 1.98 Å (3 O), In at 2.14 Å (4 O)", "Bader_charge_e": -0.79}], "moving_O's_metals": "In at 2.01 Å (5 O), In at 2.03 Å (5 O)", "atoms_within_3.5_Å_of_the_moving_O_xyz": "O 0.00 0.00 0.00; In 1.70 -1.06 0.15; In -1.88 -0.64 -0.45; F -1.61 2.10 0.67; In -1.35 0.86 2.39; O -1.75 0.87 -2.18; Zn -0.13 2.91 -0.36; O -1.33 -2.64 0.14; O 2.81 0.96 0.39; O 1.06 2.29 -1.74; In 0.19 0.78 -3.07; O -2.95 -0.06 1.28; Zn 1.94 1.71 1.92; O 1.88 -1.43 2.24"}, "end": {"it_is": "a fluoride ion", "its_anions": [{"atom": "F", "its_metals_(and_how_many_O_each_has)": "Zn at 2.07 Å (3 O), In at 2.25 Å (5 O), In at 2.38 Å (5 O)", "Bader_charge_e": -0.79}]}, "end_over_the_start_eV": {"r²SCAN": 2.04, "HSE06": 2.1, "DD-PBE0": 2.1, "HISS": 2.16, "HSE06, relaxed": 2.1}, "barrier_eV": {"r²SCAN": 2.21, "HSE06": 2.31, "DD-PBE0": 2.32, "HISS": 2.5, "HSE06, relaxed": 2.31}, "barrier's_range_across_methods": {"eV": 0.29, "percent_of_their_mean": 12}, "notes": ["It has no rates, as the start or the saddle has another imaginary mode, or the saddle none."]}], "barriers_of_the_other_hops_that_were_found,_in_r²SCAN_at_the_lower_cutoff_eV": [2.62, 2.67, 2.76, 3.06], "notes": ["r²SCAN's search also met a minimum 0.24 eV under the start, with the defect 3.0 Å away and 2 of the atoms moved by over 0.5 Å."]}], "note_on_the_runs": "A run of rough relaxations has up to four, with the time of all and the steps of the longest.", "run_times": ["rough r²SCAN relaxations of a search, in our DFT code, 5 runs (168 atoms): 305 to 2,085 s each on 4 vCPUs (AMD EPYC, Intel Xeon).", "rough r²SCAN bands, with their saddles and descents, in our DFT code, 13 runs (168 atoms): 295 to 5,410 s each on 4 vCPUs (AMD EPYC, Intel Xeon).", "r²SCAN saddle search and single point, in our DFT code (168 atoms): 292 s on 8 vCPUs (AMD EPYC).", "single points in HSE06, DD-PBE0, HISS, with the search for lower states, in our DFT code, 2 runs (168 atoms): 632 to 744 s each on 16 vCPUs (AMD EPYC).", "HSE06 saddle search and single point, in our DFT code (168 atoms): 2,712 s on 16 vCPUs (Intel Xeon).", "r²SCAN relaxation and single point, in our DFT code (168 atoms): 254 s on 8 vCPUs (AMD EPYC).", "HSE06 relaxation and single point, in our DFT code (168 atoms): 355 s on 16 vCPUs (AMD EPYC).", "the whole cell's rough r²SCAN force constants, by finite differences, in our DFT code, 2 runs (168 atoms): 206 to 236 s each on one H100."]}